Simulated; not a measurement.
{"material": "P6₃cm GdInO₃(10-10) on F-43m GaN(100)", "family": "junctions of semiconductors and insulators", "design": {"substrate": "GaN F-43m", "film": "GdInO3", "fit": 1}, "method": "One abrupt interface between two stoichiometric slabs in vacuum, at 0 K, with the film strained to the substrate. Indices are on the axes of each space group's standard setting. Each crystal was relaxed beforehand in r²SCAN+rVV10 in VASP. The learned potential PET-MAD ranked its faces and endings, and with D3 chose the arrangement, and but for magnetic metals and some other magnets set the film's thinning and inner displacements and each slab's far face, which DFT holds as they are. r²SCAN+rVV10 in our DFT code (PAW, 480 eV, dipole correction) relaxed up to 6 Å on each side of the interface, and the same atoms of each slab alone, for up to three pairs of endings. The values are those of the pair with the highest work of separation less the cost of its two cuts, which is the potential's less what the bare slabs gain in DFT. Band edges are those of the unstrained bulk crystals in HSE06, plus any spin–orbit shift from r²SCAN in VASP, lined up by the atoms' potentials in each slab's middle, and followed to the interface along any field there.", "check_against_measurements": {"summary": "The valence offsets were compared with published measurements on 103 pairs, whatever face was measured, and the conduction offsets on 40, many of them derived from measured gaps. They were 0.91 and 0.93 eV off (root mean square). Half of the valence offsets were within 0.38 eV, but 19 missed by over 1 eV, and the worst by 3.9 eV. Sorted afterwards, those with a face that is said to be made neutral by a partly filled plane, or with a warning of a field, did no better than predicting no change, and those with a gap of over 6 eV were about 1.2 eV off. The work and the dipole are unchecked. About a fifth of the library was added after this comparison: most of its magnets, ordered alloys and semimetals, every crystal of over 24 atoms, and those with Pr, Nd or a noble gas.", "properties": {"valence offset": {"bar": "missed, with a mean error in a change of 0.92 eV, against a bar of 0.35 and 1.76 for predicting no change", "least_change_taken_as_resolved": "0.95 eV"}, "conduction offset": {"bar": "missed, with a mean error in a change of 0.70 eV, against a bar of 0.35 and 1.42 for predicting no change", "least_change_taken_as_resolved": "0.95 eV"}}}, "known_limit": "Where our DFT code holds a lanthanide's 4f shell in the core, it uses pslibrary's PAW files with an added f projector. That projector was set by agreement with VASP, so a repeat in VASP isn't wholly independent. Our DFT code often warns that a k-mesh, which is shifted off Γ, lacks the crystal's symmetry. For 107 bulk crystals with that warning, the HSE06 gaps were within 0.1 eV of VASP's. Its effect on the slabs is untested.", "warnings": ["The 4f electrons of Gd are held in the core, as for a trivalent atom, by pslibrary's PAW files with an added f projector that was set by agreement with VASP.", "Only those faces of GdInO₃ that have small cells were tried, so it may have one of lower energy.", "Nothing tests how far the two crystals would react in time, or whether this interface could be grown. Other faces, endings or oxygen contents can give very different values."], "caution": "Some of these results are doubtful; see the notes after them.", "substrate": {"formula": "GaN", "space_group": "F-43m", "lattice_lengths_A": [4.497, 4.497, 4.497], "face": "(100)", "cells_in_the_ending": 2, "outer_planes_before_relaxing": "Ga, N₂ at 1.1 Å, Ga₂ at 2.2 Å", "on_the_relaxed_bare_face": "each element's outermost atom lies at a depth of 0.0 Å for Ga and 0.6 Å for N", "hse06_gap_eV": 3.0, "r2scan_rvv10_gap_without_spin_orbit_coupling_eV": 2.14, "spin_orbit_coupling_included": true, "bare_ionisation_energy_eV": 5.44, "bare_electron_affinity_eV": 2.44}, "film": {"formula": "GdInO3", "space_group": "P6_3cm", "lattice_lengths_A": [6.323, 6.323, 12.297], "face": "(10-10)", "cells_in_the_ending": 1, "outer_planes_before_relaxing": "Gd₂In₂O₆, Gd₂In₂O₄ at 1.8 Å, O₂ at 2.0 Å", "on_the_relaxed_bare_face": "each element's outermost atom lies at a depth of 0.0 Å for O, 0.1 Å for In and 0.2 Å for Gd", "note": "The lattice lengths are the unstrained crystal's, and the bare levels the strained film's.", "hse06_gap_eV": 3.54, "r2scan_rvv10_gap_without_spin_orbit_coupling_eV": 2.57, "spin_orbit_coupling_included": true, "bare_ionisation_energy_eV": 6.37, "bare_electron_affinity_eV": 2.83}, "fit": "1 cell of GdInO₃(10-10) on 8 of GaN(100), with [1-210] along [01-1], in 80.9 Å² and 264 atoms; the film is strained by +3.4% and +0.6% in the plane and −1.5% along its normal", "values": {"valence_offset_eV": -1.18, "conduction_offset_eV": -0.64, "work_of_separation_J_per_m2": 3.06, "shortest_distance_across_A": 1.8, "interface_dipole_eV": -0.25, "alignment": "staggered (type II), with the lower conduction edge in GdInO₃ and the higher valence edge in GaN"}, "standard_errors": {"work_of_separation_J_per_m2": 0.02, "valence_offset_eV": 0.04, "conduction_offset_eV": 0.04, "interface_dipole_eV": 0.03}, "definitions": {"valence_offset_eV": "The film's valence edge less the substrate's.", "conduction_offset_eV": "The film's conduction edge less the substrate's.", "work_of_separation_J_per_m2": "The energy to part the interface into two relaxed slabs, with the film still strained.", "shortest_distance_across_A": "The shortest distance between an atom of the substrate and one of the film.", "interface_dipole_eV": "How far joining raises the film's levels against the substrate's, from where a common vacuum level puts them.", "standard_errors": "Rough allowances for tied endings, a field in a slab, charge in r²SCAN's bands or a semimetal's gap on the k-mesh. They aren't statistical, and leave out the method's own error."}, "search": ["the learned potential PET-MAD, with D3's dispersion, relaxed 48 placings of 6 pairs of endings, and has a work of separation of 3.08 J/m² for this one", "GaN(100) is made neutral by a partly filled outer plane, and ends, before relaxing and in 2 cells of its face, in Ga, N₂ at 1.1 Å, Ga₂ at 2.2 Å", "GdInO₃ ends, before relaxing and in one cell of its face, in Gd₂In₂O₆, Gd₂In₂O₄ at 1.8 Å, O₂ at 2.0 Å", "the potential has no spin, and was given Y in place of Gd"], "other_endings": ["in the same DFT with GdInO₃ ending in Gd₂In₂O₄, O₂ at 0.3 Å, Gd₂In₂O₄ at 1.9 Å, O₂ at 2.1 Å, which ranks 0.00 J/m² behind: valence offset −1.18 eV, conduction offset −0.64 eV, dipole −0.28 eV and work of separation 3.06 J/m², with a bare ionisation energy of 6.34 eV for GdInO₃ and O–Ga nearest across (its joined cell's furthest atom, of O, moved 0.92 Å; less sure, for the start of a reaction or of mixing)", "in the same DFT with GdInO₃ ending in Gd₂In₂O₄, O₂ at 0.3 Å, Gd₂In₂O₆ at 2.0 Å, which ranks 0.04 J/m² behind: valence offset −1.26 eV, conduction offset −0.73 eV, dipole −0.31 eV and work of separation 3.03 J/m², with a bare ionisation energy of 6.39 eV for GdInO₃ and O–Ga nearest across (its joined cell's furthest atom, of In, moved 0.74 Å)", "another pair of endings ties with the first, in this ranking or in the potential's alone, so its values could have come first"], "bonding": "shortest distance across 1.80 Å (O–Ga, the film's atom first); contacts within 1.17 times their covalent radii and 0.7 Å of both atoms' shortest: O–Ga 7.4 per nm² at 1.80–1.95 Å, In–N 4.9 per nm² at 2.19–2.35 Å, Gd–N 4.9 per nm² at 2.49–2.63 Å", "structure": {"cell_A": [[0.0, 6.359, 0.0], [-12.718, 0.0, 0.0], [0.0, 0.0, 53.76]], "symbols": "Ga N N Ga Ga N N Ga Ga N N Ga Ga N N Ga Ga N N Ga Ga N N Ga Ga N N Ga Ga N N Ga Ga N N Ga Ga N N Ga Ga N N Ga Ga N N Ga Ga N N Ga Ga N N Ga Ga N N Ga Ga N N Ga Ga N N Ga Ga N N Ga Ga N N Ga Ga N N Ga Ga N N Ga Ga N N Ga Ga N N Ga Ga N N Ga Ga N N Ga Ga N N Ga Ga N N Ga Ga N N Ga Ga N N Ga Ga N N Ga Ga N N Ga Ga N N Ga Ga N N Ga Ga N N Ga Ga N N Ga Ga N N Ga O O Gd Gd O O In In O O O O In In Gd Gd O O O O Gd Gd In In O O O O O O O O Gd Gd O O In In O O O O In In Gd Gd O O O O Gd Gd In In O O O O O O O O Gd Gd O O In In O O O O In In Gd Gd O O O O Gd Gd In In O O O O O O O O Gd Gd O O In In O O O O In In Gd Gd O O O O Gd Gd In In O O O O O O", "substrate_atoms": 144, "positions_from_the_learned_potential_A": [[-7.95, 4.77, 6.74], [-6.44, 1.59, 7.3], [-6.28, 4.77, 7.31], [-9.54, 3.18, 8.43], [-6.36, 3.18, 8.43], [-4.77, 3.18, 9.56], [-7.95, 3.18, 9.56], [-4.77, 1.59, 10.68], [-4.77, 4.77, 10.68], [-6.36, 1.59, 11.8], [-6.36, 4.77, 11.8], [-3.18, 3.18, 12.92], [-6.36, 3.18, 12.92], [-4.77, 3.18, 14.05], [-7.95, 3.18, 14.05], [-7.95, 4.77, 15.17], [-7.95, 1.59, 15.17], [-6.36, 1.59, 16.3], [-6.36, 4.77, 16.3], [-9.54, 3.18, 17.42], [-6.36, 3.18, 17.42], [-4.77, 3.18, 18.55], [-7.95, 3.18, 18.55], [-4.77, 1.59, 19.67], [-4.77, 4.77, 19.67], [-6.36, 1.61, 20.78], [-6.36, 4.79, 20.79], [-9.54, 3.18, 21.91], [-6.36, 3.2, 21.91], [-4.78, 3.24, 23.03], [-7.94, 3.22, 23.02], [-7.95, 4.84, 24.11], [-8.04, 1.63, 24.16], [-6.36, 1.68, 25.19], [-6.34, 5.0, 25.34], [-6.5, 3.31, 26.01], [-11.13, 1.59, 6.74], [-9.62, 4.77, 7.3], [-9.46, 1.59, 7.31], [-0.0, 0.0, 8.43], [-9.54, 0.0, 8.43], [-7.95, 0.01, 9.56], [-11.13, 6.36, 9.56], [-7.95, 4.77, 10.68], [-7.95, 1.59, 10.68], [-9.54, 4.77, 11.8], [-9.54, 1.59, 11.8], [-6.36, 6.36, 12.92], [-9.54, 6.36, 12.92], [-7.95, 6.36, 14.05], [-11.13, 6.36, 14.05], [-11.13, 1.59, 15.17], [-11.13, 4.77, 15.17], [-9.54, 4.77, 16.3], [-9.54, 1.59, 16.3], [0.0, 0.0, 17.42], [-9.54, 0.0, 17.42], [-7.95, 0.0, 18.55], [-11.13, 0.0, 18.55], [-7.95, 4.77, 19.67], [-7.95, 1.59, 19.67], [-9.54, 4.76, 20.79], [-9.54, 1.59, 20.78], [-12.71, 6.32, 21.91], [-9.54, 0.0, 21.9], [-7.95, 0.06, 23.01], [-11.12, 6.31, 23.02], [-11.11, 1.53, 24.17], [-11.07, 4.71, 24.15], [-9.47, 4.69, 25.23], [-9.6, 1.64, 25.35], [-9.58, 6.3, 26.18], [-1.59, 4.77, 6.74], [-0.08, 1.59, 7.3], [-12.64, 4.77, 7.31], [-3.18, 3.18, 8.43], [-12.72, 3.18, 8.43], [-11.13, 3.18, 9.56], [-1.59, 3.18, 9.56], [-11.13, 1.59, 10.68], [-11.13, 4.77, 10.68], [0.0, 1.59, 11.8], [-12.72, 4.77, 11.8], [-9.54, 3.18, 12.92], [-0.0, 3.18, 12.92], [-11.13, 3.18, 14.05], [-1.59, 3.18, 14.05], [-1.59, 4.77, 15.17], [-1.59, 1.59, 15.17], [-0.0, 1.59, 16.3], [-0.0, 4.77, 16.3], [-3.18, 3.18, 17.42], [0.0, 3.18, 17.42], [-11.13, 3.18, 18.55], [-1.59, 3.18, 18.55], [-11.13, 1.59, 19.67], [-11.13, 4.77, 19.67], [-0.0, 1.56, 20.79], [-12.72, 4.75, 20.78], [-3.18, 3.18, 21.91], [-12.72, 3.16, 21.91], [-11.14, 3.12, 23.03], [-1.58, 3.14, 23.02], [-1.68, 4.72, 24.16], [-1.59, 1.52, 24.12], [-12.7, 1.36, 25.34], [-0.0, 4.68, 25.19], [-0.14, 3.04, 26.02], [-4.77, 1.59, 6.74], [-3.26, 4.77, 7.3], [-3.1, 1.59, 7.31], [-6.36, 0.0, 8.43], [-3.18, 0.0, 8.43], [-1.59, 0.01, 9.56], [-4.77, 6.36, 9.56], [-1.59, 4.77, 10.68], [-1.59, 1.59, 10.68], [-3.18, 4.77, 11.8], [-3.18, 1.59, 11.8], [-0.0, 6.36, 12.92], [-3.18, 6.36, 12.92], [-1.59, 6.36, 14.05], [-4.77, 6.36, 14.05], [-4.77, 1.59, 15.17], [-4.77, 4.77, 15.17], [-3.18, 4.77, 16.3], [-3.18, 1.59, 16.3], [-6.36, 0.0, 17.42], [-3.18, 0.0, 17.42], [-1.59, 0.0, 18.55], [-4.77, 0.0, 18.55], [-1.59, 4.77, 19.67], [-1.59, 1.59, 19.67], [-3.18, 4.77, 20.78], [-3.18, 1.59, 20.79], [-6.35, 0.03, 21.91], [-3.18, 6.36, 21.9], [-1.59, 6.3, 23.01], [-4.76, 0.04, 23.02], [-4.71, 1.64, 24.15], [-4.75, 4.83, 24.17], [-3.24, 4.72, 25.35], [-3.11, 1.67, 25.23], [-3.22, 0.05, 26.18], [-4.64, 4.26, 47.02], [-11.0, 2.08, 47.02], [-3.83, 6.35, 46.75], [-10.19, 6.35, 46.75], [-6.17, 0.2, 47.01], [-12.52, 6.14, 47.01], [-6.69, 4.53, 46.83], [-0.33, 1.81, 46.83], [-8.74, 4.57, 46.81], [-2.38, 1.77, 46.81], [-2.51, 5.2, 45.37], [-8.87, 1.14, 45.36], [-0.35, 5.21, 45.26], [-6.71, 1.13, 45.26], [-10.03, 3.17, 45.26], [-3.67, 3.18, 45.26], [-0.04, 3.16, 45.18], [-6.4, 3.18, 45.19], [-10.86, 5.32, 44.98], [-4.5, 1.03, 44.99], [-3.2, 0.01, 43.39], [-9.56, 6.34, 43.38], [-6.66, 4.26, 43.41], [-0.31, 2.08, 43.41], [-7.07, 6.36, 43.47], [-0.7, 6.34, 43.47], [-4.5, 4.4, 43.44], [-10.86, 1.94, 43.44], [-8.79, 4.07, 43.41], [-2.43, 2.27, 43.4], [-4.5, 0.96, 41.8], [-10.86, 5.35, 41.8], [-3.67, 3.17, 41.66], [-10.03, 3.18, 41.66], [-6.33, 3.15, 41.66], [-12.68, 3.19, 41.66], [-6.66, 1.05, 41.66], [-0.3, 5.28, 41.66], [-8.79, 1.16, 41.52], [-2.44, 5.23, 41.52], [-2.44, 2.05, 40.01], [-8.79, 4.34, 40.0], [-0.3, 2.1, 39.86], [-6.66, 4.23, 39.86], [-10.03, 6.36, 39.86], [-3.67, 6.35, 39.86], [-12.69, 0.01, 39.86], [-6.33, 6.33, 39.86], [-10.86, 2.17, 39.72], [-4.5, 4.14, 39.72], [-3.22, 3.18, 38.06], [-9.58, 3.18, 38.06], [-6.66, 1.05, 38.06], [-0.3, 5.29, 38.06], [-7.05, 3.15, 38.06], [-0.69, 3.2, 38.06], [-4.5, 1.2, 38.06], [-10.87, 5.11, 38.06], [-8.8, 0.92, 38.06], [-2.43, 5.48, 38.06], [-4.5, 4.14, 36.41], [-10.86, 2.17, 36.4], [-3.67, 6.35, 36.26], [-10.03, 6.36, 36.27], [-6.33, 6.33, 36.27], [-12.68, 0.01, 36.26], [-6.66, 4.23, 36.26], [-0.3, 2.1, 36.27], [-8.79, 4.34, 36.12], [-2.44, 2.05, 36.12], [-2.44, 5.23, 34.61], [-8.79, 1.16, 34.61], [-0.3, 5.28, 34.47], [-6.66, 1.05, 34.47], [-10.03, 3.18, 34.47], [-3.67, 3.17, 34.47], [-12.69, 3.19, 34.47], [-6.33, 3.15, 34.47], [-10.86, 5.35, 34.33], [-4.5, 0.96, 34.33], [-3.22, 0.0, 32.67], [-9.58, 0.0, 32.67], [-6.66, 4.23, 32.67], [-0.3, 2.11, 32.67], [-7.05, 6.33, 32.67], [-0.69, 0.02, 32.67], [-4.5, 4.38, 32.67], [-10.87, 1.93, 32.67], [-8.8, 4.09, 32.67], [-2.43, 2.3, 32.67], [-4.51, 0.98, 31.09], [-10.87, 5.38, 31.08], [-3.7, 3.14, 30.91], [-10.06, 3.22, 30.91], [-6.29, 3.12, 30.89], [-12.64, 3.23, 30.9], [-6.67, 1.03, 30.85], [-0.31, 5.32, 30.85], [-8.8, 1.2, 30.77], [-2.44, 5.16, 30.77], [-2.52, 2.01, 29.34], [-8.88, 4.34, 29.34], [-0.37, 2.12, 29.18], [-6.73, 4.23, 29.18], [-10.05, 0.05, 29.25], [-3.68, 6.3, 29.25], [-12.54, 0.13, 29.17], [-6.18, 6.22, 29.18], [-10.84, 2.28, 28.76], [-4.48, 4.08, 28.75], [-3.2, 2.98, 27.34], [-9.56, 3.37, 27.34], [-6.47, 0.35, 26.94], [-0.11, 6.0, 26.94], [-7.31, 3.02, 27.59], [-0.95, 3.34, 27.59], [-4.49, 0.94, 27.38], [-10.85, 5.41, 27.38], [-8.42, 0.23, 27.59], [-2.06, 6.12, 27.59]], "relaxed_positions_A": [[-7.95, 4.77, 6.74], [-6.44, 1.59, 7.3], [-6.28, 4.77, 7.31], [-9.54, 3.18, 8.43], [-6.36, 3.18, 8.43], [-4.77, 3.18, 9.56], [-7.95, 3.18, 9.56], [-4.77, 1.59, 10.68], [-4.77, 4.77, 10.68], [-6.36, 1.59, 11.8], [-6.36, 4.77, 11.8], [-3.18, 3.18, 12.92], [-6.36, 3.18, 12.92], [-4.77, 3.18, 14.05], [-7.95, 3.18, 14.05], [-7.95, 4.77, 15.17], [-7.95, 1.59, 15.17], [-6.36, 1.59, 16.3], [-6.36, 4.77, 16.3], [-9.54, 3.18, 17.42], [-6.36, 3.18, 17.42], [-4.77, 3.18, 18.55], [-7.95, 3.18, 18.55], [-4.77, 1.59, 19.67], [-4.77, 4.77, 19.67], [-6.36, 1.61, 20.79], [-6.36, 4.79, 20.79], [-9.54, 3.18, 21.91], [-6.36, 3.2, 21.91], [-4.78, 3.24, 23.04], [-7.94, 3.22, 23.03], [-7.95, 4.84, 24.12], [-8.03, 1.64, 24.17], [-6.37, 1.68, 25.21], [-6.34, 5.0, 25.35], [-6.5, 3.31, 26.03], [-11.13, 1.59, 6.74], [-9.62, 4.77, 7.3], [-9.46, 1.59, 7.31], [-0.0, 0.0, 8.43], [-9.54, 0.0, 8.43], [-7.95, 0.01, 9.56], [-11.13, 6.36, 9.56], [-7.95, 4.77, 10.68], [-7.95, 1.59, 10.68], [-9.54, 4.77, 11.8], [-9.54, 1.59, 11.8], [-6.36, 6.36, 12.92], [-9.54, 6.36, 12.92], [-7.95, 6.36, 14.05], [-11.13, 6.36, 14.05], [-11.13, 1.59, 15.17], [-11.13, 4.77, 15.17], [-9.54, 4.77, 16.3], [-9.54, 1.59, 16.3], [0.0, 0.0, 17.42], [-9.54, 0.0, 17.42], [-7.95, 0.0, 18.55], [-11.13, 0.0, 18.55], [-7.95, 4.77, 19.67], [-7.95, 1.59, 19.67], [-9.54, 4.77, 20.79], [-9.54, 1.59, 20.79], [-12.71, 6.33, 21.91], [-9.54, 0.0, 21.9], [-7.95, 0.06, 23.02], [-11.12, 6.32, 23.03], [-11.11, 1.53, 24.18], [-11.08, 4.71, 24.15], [-9.47, 4.69, 25.23], [-9.6, 1.64, 25.36], [-9.59, 6.3, 26.2], [-1.59, 4.77, 6.74], [-0.08, 1.59, 7.3], [-12.64, 4.77, 7.31], [-3.18, 3.18, 8.43], [-12.72, 3.18, 8.43], [-11.13, 3.18, 9.56], [-1.59, 3.18, 9.56], [-11.13, 1.59, 10.68], [-11.13, 4.77, 10.68], [0.0, 1.59, 11.8], [-12.72, 4.77, 11.8], [-9.54, 3.18, 12.92], [0.0, 3.18, 12.92], [-11.13, 3.18, 14.05], [-1.59, 3.18, 14.05], [-1.59, 4.77, 15.17], [-1.59, 1.59, 15.17], [0.0, 1.59, 16.3], [0.0, 4.77, 16.3], [-3.18, 3.18, 17.42], [0.0, 3.18, 17.42], [-11.13, 3.18, 18.55], [-1.59, 3.18, 18.55], [-11.13, 1.59, 19.67], [-11.13, 4.77, 19.67], [-0.0, 1.57, 20.79], [-12.72, 4.75, 20.79], [-3.18, 3.18, 21.91], [-12.72, 3.16, 21.91], [-11.14, 3.12, 23.04], [-1.58, 3.14, 23.03], [-1.67, 4.72, 24.17], [-1.59, 1.52, 24.12], [-12.7, 1.36, 25.35], [-0.01, 4.68, 25.21], [-0.13, 3.04, 26.03], [-4.77, 1.59, 6.74], [-3.26, 4.77, 7.3], [-3.1, 1.59, 7.31], [-6.36, 0.0, 8.43], [-3.18, 0.0, 8.43], [-1.59, 0.01, 9.56], [-4.77, 6.36, 9.56], [-1.59, 4.77, 10.68], [-1.59, 1.59, 10.68], [-3.18, 4.77, 11.8], [-3.18, 1.59, 11.8], [0.0, 6.36, 12.92], [-3.18, 6.36, 12.92], [-1.59, 6.36, 14.05], [-4.77, 6.36, 14.05], [-4.77, 1.59, 15.17], [-4.77, 4.77, 15.17], [-3.18, 4.77, 16.3], [-3.18, 1.59, 16.3], [-6.36, 0.0, 17.42], [-3.18, 0.0, 17.42], [-1.59, 0.0, 18.55], [-4.77, 0.0, 18.55], [-1.59, 4.77, 19.67], [-1.59, 1.59, 19.67], [-3.18, 4.77, 20.79], [-3.18, 1.59, 20.79], [-6.35, 0.03, 21.91], [-3.18, 6.36, 21.9], [-1.59, 6.3, 23.02], [-4.76, 0.04, 23.03], [-4.72, 1.65, 24.15], [-4.75, 4.83, 24.18], [-3.24, 4.72, 25.36], [-3.11, 1.67, 25.23], [-3.23, 0.05, 26.19], [-4.65, 4.27, 47.11], [-11.01, 2.08, 47.11], [-3.84, 6.36, 46.84], [-10.2, 6.35, 46.84], [-6.18, 0.2, 47.1], [-12.54, 6.15, 47.1], [-6.7, 4.53, 46.92], [-0.34, 1.82, 46.92], [-8.75, 4.58, 46.9], [-2.39, 1.77, 46.89], [-2.52, 5.21, 45.45], [-8.88, 1.14, 45.45], [-0.37, 5.22, 45.35], [-6.73, 1.13, 45.34], [-10.04, 3.17, 45.35], [-3.68, 3.18, 45.35], [-0.05, 3.17, 45.27], [-6.41, 3.18, 45.27], [-10.87, 5.32, 45.07], [-4.51, 1.03, 45.07], [-3.21, 0.01, 43.47], [-9.57, 6.34, 43.47], [-6.68, 4.26, 43.5], [-0.32, 2.08, 43.5], [-7.08, 6.36, 43.55], [-0.72, 6.34, 43.55], [-4.51, 4.4, 43.53], [-10.87, 1.95, 43.53], [-8.8, 4.08, 43.49], [-2.44, 2.28, 43.49], [-4.52, 0.96, 41.89], [-10.87, 5.35, 41.88], [-3.69, 3.17, 41.74], [-10.04, 3.18, 41.75], [-6.34, 3.15, 41.75], [-12.7, 3.19, 41.74], [-6.67, 1.05, 41.74], [-0.31, 5.29, 41.75], [-8.8, 1.17, 41.6], [-2.45, 5.23, 41.6], [-2.45, 2.06, 40.09], [-8.8, 4.35, 40.09], [-0.31, 2.11, 39.95], [-6.67, 4.23, 39.95], [-10.04, 6.36, 39.95], [-3.68, 6.35, 39.95], [-12.7, 0.01, 39.95], [-6.34, 6.33, 39.95], [-10.87, 2.17, 39.81], [-4.52, 4.14, 39.81], [-3.23, 3.19, 38.15], [-9.59, 3.18, 38.15], [-6.67, 1.05, 38.15], [-0.31, 5.29, 38.15], [-7.06, 3.16, 38.15], [-0.7, 3.2, 38.15], [-4.51, 1.2, 38.15], [-10.88, 5.11, 38.15], [-8.81, 0.92, 38.15], [-2.44, 5.48, 38.15], [-4.52, 4.14, 36.49], [-10.87, 2.17, 36.49], [-3.69, 6.35, 36.35], [-10.04, 6.36, 36.35], [-6.34, 6.33, 36.35], [-12.7, 0.01, 36.35], [-6.67, 4.23, 36.35], [-0.31, 2.11, 36.35], [-8.8, 4.35, 36.21], [-2.45, 2.05, 36.21], [-2.45, 5.24, 34.7], [-8.8, 1.17, 34.7], [-0.31, 5.29, 34.55], [-6.67, 1.05, 34.56], [-10.04, 3.18, 34.56], [-3.68, 3.17, 34.56], [-12.7, 3.19, 34.56], [-6.34, 3.15, 34.55], [-10.87, 5.35, 34.42], [-4.52, 0.96, 34.41], [-3.23, 0.01, 32.76], [-9.59, 0.0, 32.76], [-6.67, 4.23, 32.76], [-0.31, 2.11, 32.76], [-7.06, 6.34, 32.76], [-0.7, 0.02, 32.76], [-4.51, 4.38, 32.76], [-10.88, 1.93, 32.76], [-8.81, 4.1, 32.76], [-2.44, 2.3, 32.76], [-4.54, 0.97, 31.16], [-10.9, 5.38, 31.15], [-3.73, 3.14, 30.96], [-10.09, 3.22, 30.96], [-6.3, 3.14, 30.96], [-12.65, 3.21, 30.97], [-6.69, 1.03, 30.91], [-0.33, 5.32, 30.9], [-8.8, 1.2, 30.84], [-2.44, 5.16, 30.84], [-2.51, 2.01, 29.39], [-8.88, 4.35, 29.4], [-0.38, 2.13, 29.23], [-6.74, 4.23, 29.23], [-10.07, 0.05, 29.29], [-3.71, 6.3, 29.29], [-12.55, 0.12, 29.21], [-6.19, 6.23, 29.22], [-10.87, 2.29, 28.82], [-4.51, 4.07, 28.81], [-3.2, 3.0, 27.34], [-9.56, 3.36, 27.35], [-6.48, 0.35, 26.95], [-0.12, 6.0, 26.95], [-7.3, 3.02, 27.61], [-0.94, 3.33, 27.61], [-4.5, 0.94, 27.38], [-10.86, 5.42, 27.39], [-8.43, 0.23, 27.6], [-2.07, 6.12, 27.6]], "largest_force_eV_per_A": 0.043}, "notes_on_the_results": {"warnings": ["GaN's bare levels, and so the dipole, are those of its partly filled plane, and may be far from a real surface's. So may the line-up, where the crystals hardly bond.", "The crystals have begun to react or mix, and the values include that. These atoms have lost at least half of their shortest bonds to their own crystal, and are bonded to the other: 2 O of GdInO₃ (from In to Ga)."]}, "run_times": ["structure search with the learned potential PET-MAD and D3 (264 atoms): 775 s on 16 vCPUs (AMD EPYC).", "r²SCAN+rVV10 potentials and edges of a bulk crystal in our DFT code (2 atoms): 6 s on 16 vCPUs (AMD EPYC).", "HSE06 band edges of a bulk crystal in our DFT code (2 atoms): 4 s on 16 vCPUs (AMD EPYC).", "r²SCAN+rVV10 potentials and edges of a bulk crystal in our DFT code (30 atoms): 11 s on 16 vCPUs (AMD EPYC).", "HSE06 band edges of a bulk crystal in our DFT code (30 atoms): 59 s on 60 vCPUs (AMD EPYC).", "r²SCAN+rVV10 relaxation of a slab in our DFT code, 9 runs (120 to 264 atoms): 462 to 6,350 s each on 16 vCPUs (AMD EPYC).", "r²SCAN+rVV10 single point of a slab in our DFT code, 6 runs (120 to 264 atoms): 153 to 2,754 s each on 16 vCPUs (AMD EPYC, Intel Xeon).", "r²SCAN+rVV10 relaxation of a slab in our DFT code (144 atoms): 123 s on 16 vCPUs (AMD EPYC).", "r²SCAN+rVV10 single point of a slab in our DFT code (144 atoms): 63 s on 16 vCPUs (AMD EPYC)."]}